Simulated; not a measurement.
{"series": "Local modes of Sr_Hf–H_i(-3) across hosts", "what_changes": "the host", "about": "These values are gathered from the members' own records, and the series may have further members that aren't given here. A pair of members is compared in the methods that have both. The methods disagree on it if two put it in opposite orders, each by more than any stated margin, and it's otherwise too close to tell if one is within that margin. Signs are counted likewise. A percentage is null where the mean size is within the margin. Agreement between methods doesn't show that they're right.", "quantities": [{"quantity": "the harmonic wavenumber of the highest local vibrational mode of the defect's light atoms and their neighbours, in cm⁻¹", "methods_and_checks": ["Plane-wave PAW DFT in VASP, by finite displacements, in cells of 64 to 224 sites. Each method relaxes the defect itself, on one fixed lattice. A mode counts as local only outside the host's phonon bands, so a defect with none may still vibrate faster than one whose mode lies in a gap between them. Another method's value is for the mode that is highest in r²SCAN, though it may not be that method's own highest. It's r²SCAN's value times their ratio, which may be from a smaller cell or fewer k-points. A small v is a vacancy. For modes of H, r²SCAN passed a check against 43 measured lines, mostly stretches, in Si, Ge, III–V and II–VI compounds and oxides. Taking the anharmonic fundamental where one is given, it was 3.3% off on average and 12% at worst, and its changes between defects in one host were 15% off, with the right sign in all 61 that were over 3%. Ten of those stretches have only a harmonic value, which was 5% too high on average. With the same anharmonic shifts, HSE06 was about 4% off (mostly too high), PBEsol 6% (mostly too low) and RPBE 3%."], "members": [{"member": "Hf₀.₅Zr₀.₅O₂ in hafnia's polar orthorhombic form, with Hf and Zr in alternate (001) planes", "note": "In r²SCAN it lies 88% above the host's phonon bands. The light atom with the largest share is H (98%), which is nearest to Zr at 2.01 Å and Hf at 2.05 Å.", "r²SCAN": 1472.0, "HSE06": 1463.0, "PBEsol": 1411.0, "RPBE": 1457.0}, {"member": "polar orthorhombic HfO₂", "note": "In r²SCAN it lies 89% above the host's phonon bands. The light atom with the largest share is H (98%), which is nearest to Hf at 2.01 Å and Hf at 2.03 Å.", "r²SCAN": 1486.0, "HSE06": 1471.0, "PBEsol": 1425.0, "RPBE": 1475.0}], "agreement": {"margin": 10.0, "all methods": {"on_each_member's_sign": {"agree": 2, "disagree": 0}, "on_each_pair's_order": {"agree": 0, "disagree": 0, "too_close_to_tell": 1}}, "HSE06 against r²SCAN": {"on_each_member's_sign": {"agree": 2, "disagree": 0}, "on_each_pair's_order": {"agree": 0, "disagree": 0, "too_close_to_tell": 1}, "mean_difference": -12.0, "mean_absolute_difference_as_percent_of_the_mean_size": 0.8, "mean_absolute_difference_in_changes_between_members_as_percent_of_their_mean_size": 42.9}, "PBEsol against r²SCAN": {"on_each_member's_sign": {"agree": 2, "disagree": 0}, "on_each_pair's_order": {"agree": 1, "disagree": 0}, "mean_difference": -61.0, "mean_absolute_difference_as_percent_of_the_mean_size": 4.1, "mean_absolute_difference_in_changes_between_members_as_percent_of_their_mean_size": 0.0}, "RPBE against r²SCAN": {"on_each_member's_sign": {"agree": 2, "disagree": 0}, "on_each_pair's_order": {"agree": 1, "disagree": 0}, "mean_difference": -13.0, "mean_absolute_difference_as_percent_of_the_mean_size": 0.9, "mean_absolute_difference_in_changes_between_members_as_percent_of_their_mean_size": 28.6}}}]}